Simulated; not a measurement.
{"film": "amorphous In–La oxide (In:La = 5:1)", "defect": "an oxygen vacancy", "series": "Oxygen vacancies in amorphous In–La oxide (In:La = 5:1), from site to site", "method": "Plane-wave PAW DFT in our DFT code, at the one k-point (¼, ¼, ¼) and at the film's own fixed lattice. r²SCAN found the structures, with the middle of a smooth cutoff at 330 eV in the searches and then at 540 eV. HSE06, DD-PBE0 and HISS are single points at those structures, at 510 eV. DD-PBE0 has 1/ε∞ = 0.245 of exact exchange, by the film's calculated ε∞, and HISS is a double range-separated hybrid. An even number of electrons was relaxed without spin, and then tested for a lower magnetic state in r²SCAN, but in the hybrids only at saddles with a narrow gap. \"HSE06, relaxed\" is no single point, but has each structure converged again in HSE06. At each charge DFT relaxed starting structures about the site, and for a full shell that stayed there a learned potential proposed more. The lowest form at the site was taken, which needn't be the lowest in the cell. Where hops were searched, it then settled, step by step, into any lower minimum that it reaches with its electrons kept, either over less than 0.2 eV or, if that minimum is no hop away, by a way no higher than its lowest hop. Values are for the settled form unless they say otherwise. A vacancy lies at that O site of the perfect film which is left over when all O are matched to those by the least movement, so it can move while trapped electrons stay on some of the same metals. An ionised one often settles at another site, and its main level then includes that move. Annealing, which wasn't done, would let an ionised one find lower sites and the glass close up further about it, and so raise its levels. Where no other start held two electrons, some moved metals or an O by 1 to 3 Å to make room for them, and how fast such a form arises is unknown. A hop moves an O or H by over 1.5 Å to another site, or changes what an H is bonded to. It keeps any trapped electrons at every minimum and saddle on its way, and in r²SCAN has a barrier back of at least 0.15 eV. Its barrier is r²SCAN's highest saddle over the start, with no zero-point energy or correction for images. Where it has several, those within 0.1 eV of that one were tested too, and some lower ones, as where its prefactor is large. Its rate adds the waiting time over any of them that lengthens the wait by a quarter or more in some method. An untested one may still be the slowest. A rate is along that one way, and counts no time in any minimum but the start. A hop's end may fall further. A single hop may be undone, so these aren't the activation energies of diffusion. Climbing-image nudged elastic bands (NEBs) ran towards the likeliest neighbouring minima. A saddle was sought at each hump, and any that converged was relaxed down both sides, until saddles, or NEBs with no hump, joined the two ends, or a few rounds had run. The lowest hops found are given, with each sort of end in turn. Rates are from harmonic transition-state theory with quantum modes and no thermal expansion, times Skodje and Truhlar's tunnelling factor for a parabolic barrier. A prefactor is one saddle's rate divided by exp(−barrier/kT), so it includes the zero-point energy, which the barrier leaves out. Every method's rate has r²SCAN's prefactor, in which any other mode within 15 cm⁻¹ of zero counts as 15. The modes are the whole cell's, at the lower cutoff. Structures and charges are r²SCAN's. A metal counts as bonded to O and to H within 2.65 and 2.45 Å for In and 3.2 and 2.9 Å for La. A bond to O is broken or made if it passes that by 0.15 Å on both sides. Coordinates are in Å from the O, the vacant site, the H or the middle of two H.", "film's_making": "The film is modelled by 6 cubic and periodic cells of 150 atoms, with no surface and no hydrogen of their own. They're fully oxidised (In at +3, La at +3), so no cation dopes them, and they have no carriers. A learned potential cooled each from a melt, at 30 K/ps from 1,900 to 700 K, at no pressure. Its cations began mixed at random, and cells so small can't show whether they would separate. r²SCAN relaxed the cells to zero pressure, though a cube keeps a shear stress, mostly of 1 to 2 GPa, and aged them: it put a vacancy (neutral, and +2) or a proton at each O, or a hydride beside each metal atom, relaxed, undid that and relaxed again, and kept forms that were over 0.04 eV lower with no O–O or metal–metal bond. A wider search can still find lower ones. A sputtered or ALD film isn't made so, and its structure may differ.", "known_errors": "A random sample of defects was repeated, across some tens of amorphous oxides of In or Sn with various other cations. At the same structures, 55 r²SCAN barriers differed in VASP by 0.04 eV (root mean square; 5% of their mean). Against the RPA at the same structures, 227 barriers differed by 14% of their mean in r²SCAN, 8% in HSE06, 7% in DD-PBE0 and 18% in HISS (root mean squares). On average r²SCAN's were 7% lower, and HISS's 7% higher. The following tests are of the same methods in amorphous In–Ga–Zn oxides, and not in this film. At 34 sites r²SCAN's search was repeated with twice the effort and another seed. Of their 50 lowest barriers, 37 stayed within 0.05 eV. The rest moved by a median of 24%, and three several-fold, mostly as the defect began in another form. At the full cutoff and with opposite finite differences, 12 hops' r²SCAN prefactors moved by 0.08 of a decade (root mean square; 20%), but the harmonic approximation itself wasn't tested. Converged again in cells eight times as large, in r²SCAN at the lower cutoff, 61 barriers moved by 0.10 eV (root mean square; 12% of their mean), and most where the defect rearranges the film widely. Nine more had saddles whose filled level lay over r²SCAN's conduction edge or within 0.3 eV of it, and at least four of those ionised. Even with their electrons kept at the defect, the nine fell by 25% on average (17% in HSE06 at those structures), and two by over 75%. ", "lab_check": "Nothing that this method gives for defects in this film has been checked against measurements. Against six measured amorphous oxides with Sn or Mg, HSE06's gaps were on average 31% too narrow, and HISS's and DD-PBE0's 12 and 15% off (root mean squares). What follows is of the same method in oxides of In, Ga and Zn alone. We found no measured barrier or rate that is known to be this defect's, so these values are unchecked. Models of films' anneals and transistors' drift that were built on like calculations have missed their tests against measurements.", "cell": {"atoms": "In50 La10 O90", "side_Å": 12.75, "film's_density_g/cm³": 6.82}, "site": "cell 3, site 96 (In4), an O that was chosen at random, apart from its cell's others", "charges": [{"charge": "+2", "start": {"vacant_O_site_in_the_perfect_film,_which_isn't_the_chosen_one": {"its_metals_(and_how_many_O_each_has)": "In at 2.07 Å (6 O), In at 2.21 Å (6 O), In at 2.25 Å (7 O), La at 2.45 Å (8 O)", "Bader_charge_e": -1.32, "electron's_potential_energy_over_the_mean_at_O_eV": 0.62}}, "search": "20 relaxations at neighbouring places, 24 NEBs and 27 saddles", "hops": [{"hop": "the vacancy moves", "saddles_on_the_way": 1, "film's_change": {"furthest_move": "O by 1.76 Å", "move_over_0.5_Å": "4 O", "bonds_broken": "2 In–O and 1 La–O", "bonds_made": "2 In–O and 1 La–O"}, "saddle": {"its_unstable_mode_moves_most": "O", "moving_O's_metals": "In at 2.15 Å (6 O), La at 2.28 Å (8 O), La at 2.29 Å (7 O)", "atoms_within_3.5_Å_of_the_moving_O_xyz": "O 0.00 0.00 0.00; In 1.26 -1.35 1.12; La -2.23 -0.48 0.04; La 1.30 1.43 -1.23; O 2.51 0.36 0.78; O -0.73 -1.85 1.81; O -1.90 -0.85 -2.12; O -0.12 2.98 0.51; O 2.20 -2.00 -0.77; In -0.10 1.93 2.39; O -2.54 1.93 -0.80; In 0.89 -2.10 -2.44; O 1.14 -0.15 -3.23", "imaginary_wavenumber_cm⁻¹": 116}, "end": {"metals_about_the_emptied_site": "In2La2"}, "end_over_the_start_eV": {"r²SCAN": -0.1, "HSE06": -0.12, "DD-PBE0": -0.11, "HISS": -0.12, "HSE06, relaxed": -0.11}, "barrier_eV": {"r²SCAN": 0.55, "HSE06": 0.5, "DD-PBE0": 0.51, "HISS": 0.52, "HSE06, relaxed": 0.5}, "barrier's_range_across_methods": {"eV": 0.05, "percent_of_their_mean": 9}, "zero-point_change_eV": 0.01, "rates": {"100 °C": {"prefactor_THz": 1.6, "log10_of_the_rate_per_second": {"r²SCAN": 4.8, "HSE06": 5.5, "DD-PBE0": 5.3, "HISS": 5.2, "HSE06, relaxed": 5.5}, "range_in_decades": 0.7}, "250 °C": {"prefactor_THz": 1.8, "log10_of_the_rate_per_second": {"r²SCAN": 7.0, "HSE06": 7.4, "DD-PBE0": 7.3, "HISS": 7.3, "HSE06, relaxed": 7.4}, "range_in_decades": 0.5}, "400 °C": {"prefactor_THz": 1.8, "log10_of_the_rate_per_second": {"r²SCAN": 8.2, "HSE06": 8.5, "DD-PBE0": 8.5, "HISS": 8.4, "HSE06, relaxed": 8.5}, "range_in_decades": 0.4}}}, {"hop": "the vacancy moves", "saddles_on_the_way": 2, "at_the_highest": "a rearrangement on the way", "film's_change": {"furthest_move": "O by 2.31 Å", "move_over_0.5_Å": "5 O", "bonds_broken": "3 In–O and 3 La–O", "bonds_made": "3 In–O and 3 La–O"}, "saddle": {"its_unstable_mode_moves_most": "O", "moving_O's_metals": "In at 1.99 Å (5 O), In at 2.10 Å (6 O), La at 2.42 Å (7 O)", "atoms_within_3.5_Å_of_the_moving_O_xyz": "O 0.00 0.00 0.00; In -1.60 -1.12 -0.37; In 1.85 -0.43 0.89; La -0.16 2.25 -0.85; O -1.77 0.55 -1.82; O 2.16 1.57 0.04; O 0.77 -0.31 2.66; In -0.29 -0.66 -2.91; O -1.21 -3.07 0.42; O 1.22 0.76 -3.01; O 3.21 -1.03 -0.75", "imaginary_wavenumber_cm⁻¹": 100}, "end": {"metals_about_the_emptied_site": "In3La"}, "end_over_the_start_eV": {"r²SCAN": 0.85, "HSE06": 0.82, "DD-PBE0": 0.83, "HISS": 0.82, "HSE06, relaxed": 0.81}, "barrier_eV": {"r²SCAN": 1.1, "HSE06": 1.08, "DD-PBE0": 1.08, "HISS": 1.06, "HSE06, relaxed": 1.07}, "barrier's_range_across_methods": {"eV": 0.04, "percent_of_their_mean": 4}, "zero-point_change_eV": 0.01, "other_saddles_that_slow_it": [{"over_r²SCAN's_highest_eV": {"r²SCAN": -0.03, "HSE06": -0.04, "DD-PBE0": -0.04, "HISS": -0.02}, "imaginary_wavenumber_cm⁻¹": 102, "zero-point_change_eV": 0.01, "prefactor_THz": {"100 °C": 2.9, "250 °C": 3.3, "400 °C": 3.5}}], "rates": {"100 °C": {"prefactor_THz": 2.7, "log10_of_the_rate_per_second": {"r²SCAN": -2.5, "HSE06": -2.2, "DD-PBE0": -2.3, "HISS": -2.0, "HSE06, relaxed": -2.1}, "range_in_decades": 0.5}, "250 °C": {"prefactor_THz": 3.0, "log10_of_the_rate_per_second": {"r²SCAN": 1.7, "HSE06": 2.0, "DD-PBE0": 1.9, "HISS": 2.1, "HSE06, relaxed": 2.0}, "range_in_decades": 0.4}, "400 °C": {"prefactor_THz": 3.1, "log10_of_the_rate_per_second": {"r²SCAN": 4.1, "HSE06": 4.3, "DD-PBE0": 4.2, "HISS": 4.4, "HSE06, relaxed": 4.3}, "range_in_decades": 0.3}}, "notes": ["Its rates count the other saddle given too, while the barrier and the prefactor beside them are those of r²SCAN's highest alone. A height over it is from single points at both saddles, as the search left them, with spin tested only at a narrow gap. Relaxed HSE06 takes HSE06's."]}, {"hop": "the vacancy moves", "saddles_on_the_way": 2, "film's_change": {"furthest_move": "O by 2.65 Å", "move_over_0.5_Å": "5 O", "bonds_broken": "3 In–O and 3 La–O", "bonds_made": "3 In–O and 2 La–O"}, "saddle": {"its_unstable_mode_moves_most": "O", "moving_O's_metals": "In at 1.98 Å (5 O), In at 2.02 Å (6 O), La at 2.38 Å (7 O)", "atoms_within_3.5_Å_of_the_moving_O_xyz": "O 0.00 0.00 0.00; In 1.91 -0.08 -0.52; In -1.25 -1.13 1.11; La -1.09 1.69 -1.27; O -2.41 0.74 0.61; O 1.30 1.46 -1.93; O 0.26 -1.10 2.77; O -2.38 -1.77 -0.65; O 2.61 1.52 0.83; O 2.81 -1.43 0.79; La 1.26 1.27 2.84", "imaginary_wavenumber_cm⁻¹": 106}, "end": {"metals_about_the_emptied_site": "In2La2"}, "end_over_the_start_eV": {"r²SCAN": 0.36, "HSE06": 0.35, "DD-PBE0": 0.35, "HISS": 0.33, "HSE06, relaxed": 0.35}, "barrier_eV": {"r²SCAN": 1.24, "HSE06": 1.14, "DD-PBE0": 1.14, "HISS": 1.05, "HSE06, relaxed": 1.14}, "barrier's_range_across_methods": {"eV": 0.18, "percent_of_their_mean": 16}, "zero-point_change_eV": 0.03, "other_saddles_that_slow_it": [{"over_r²SCAN's_highest_eV": {"r²SCAN": -0.04, "HSE06": 0.04, "DD-PBE0": 0.03, "HISS": 0.1}, "imaginary_wavenumber_cm⁻¹": 98, "zero-point_change_eV": 0.0, "prefactor_THz": {"100 °C": 6.4, "250 °C": 7.2, "400 °C": 7.5}}], "rates": {"100 °C": {"prefactor_THz": 3.7, "log10_of_the_rate_per_second": {"r²SCAN": -4.2, "HSE06": -3.3, "DD-PBE0": -3.3, "HISS": -2.8, "HSE06, relaxed": -3.3}, "range_in_decades": 1.4}, "250 °C": {"prefactor_THz": 4.6, "log10_of_the_rate_per_second": {"r²SCAN": 0.6, "HSE06": 1.3, "DD-PBE0": 1.3, "HISS": 1.7, "HSE06, relaxed": 1.3}, "range_in_decades": 1.0}, "400 °C": {"prefactor_THz": 5.1, "log10_of_the_rate_per_second": {"r²SCAN": 3.3, "HSE06": 3.8, "DD-PBE0": 3.8, "HISS": 4.1, "HSE06, relaxed": 3.8}, "range_in_decades": 0.8}}, "notes": ["Its rates count the other saddle given too, while the barrier and the prefactor beside them are those of r²SCAN's highest alone. A height over it is from single points at both saddles, as the search left them, with spin tested only at a narrow gap. Relaxed HSE06 takes HSE06's."]}]}, {"charge": "0", "start": {"vacant_O_site_in_the_perfect_film": {"its_metals_(and_how_many_O_each_has)": "In at 2.13 Å (5 O), In at 2.20 Å (6 O), In at 2.21 Å (6 O), In at 2.26 Å (7 O)", "Bader_charge_e": -1.32, "electron's_potential_energy_over_the_mean_at_O_eV": 0.04}, "trapped_electrons": {"of_the_highest_filled_level": "In with 4 O has 23% (and gains 0.75 e), In with 5 O has 9% (and gains 0.27 e)", "closest_of_those_metals": "In–In at 3.28 Å, against 3.92 in the perfect film"}}, "search": "14 relaxations at neighbouring places, 9 NEBs and 8 saddles", "ionising": "It can give electrons to the conduction band. In r²SCAN the lowest such way found has its top 0.13 eV over the start. That is only an upper bound, and has no rate, since the band lies well over its true edge at this k-point.", "hops": "None with a converged saddle and its electrons trapped all the way was found within about 3.5 eV, which doesn't show that there is none.", "notes": ["The search went on past any minimum in which its electrons stayed on the same two metals, or in the same lone pair of a Sn, Sb or Ge, and counted that as its own site."]}], "note_on_the_runs": "A run of rough relaxations has up to four, with the time of all and the steps of the longest.", "run_times": ["rough r²SCAN relaxations of a search, in our DFT code, 11 runs (149 atoms): 153 to 657 s each on 4 vCPUs (AMD EPYC, AMD EPYC 9755, Intel Xeon).", "rough r²SCAN bands, with their saddles and descents, in our DFT code, 33 runs (149 atoms): 402 to 2,204 s each on 4 vCPUs (AMD EPYC, AMD EPYC 9755, Intel Xeon).", "r²SCAN saddle search and single point, in our DFT code, 4 runs (149 atoms): 185 to 751 s each on 8 vCPUs (AMD EPYC, AMD EPYC 9755, Intel Xeon).", "single points in HSE06, DD-PBE0, HISS, with the search for lower states, in our DFT code, 6 runs (149 atoms): 36 to 50 s each on one H100.", "HSE06 saddle search and single point, in our DFT code, 3 runs (149 atoms): 28 s each on one H100.", "r²SCAN relaxation and single point, in our DFT code, 3 runs (149 atoms): 164 to 410 s each on 8 vCPUs (AMD EPYC, AMD EPYC 9755, Intel Xeon).", "HSE06 relaxation and single point, in our DFT code, 3 runs (149 atoms): 20 to 29 s each on one H100.", "the whole cell's rough r²SCAN force constants, by finite differences, in our DFT code, 6 runs (149 atoms): 154 to 202 s each on one H100.", "single points in r²SCAN, HSE06, DD-PBE0, HISS, with the search for lower states, in our DFT code, 4 runs (149 atoms): 39 to 56 s each on one H100."]}